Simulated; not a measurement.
{"series": "Adsorption of InMe3 on metals with adsorbed O", "what_changes": "the metal, with its usual cover of O", "about": "These values are gathered from the members' own records, and the series may have further members that aren't given here. A pair of members is compared in the methods that have both. The methods disagree on it if two put it in opposite orders, each by more than any stated margin, and it's otherwise too close to tell if one is within that margin. Signs are counted likewise. A percentage is null where the mean size is within the margin. Agreement between methods doesn't show that they're right.", "quantities": [{"quantity": "adsorption energy, in eV", "methods_and_checks": ["Plane-wave PAW DFT, with one adsorbate in a periodic slab's cell. A learned potential proposed the poses, r²SCAN+rVV10 relaxed the best, and the other functionals took its lowest structure, which they relaxed again on metals and left as it was elsewhere, so another form may be lower in them. Each value is for the lowest structure found in which the adsorbate stays whole, counted from the clean slab and the free adsorbate, and is negative for binding. A member that reacted in every start, or in effect in its lowest structure, is missing. Reactions weren't searched for and no barrier was calculated, so a member with no remark on a lower product may be only metastable too. Members can also differ in their cell, as each one's coverage shows, and unlike surfaces in their slab's thickness and in how fully they're ended."], "members": [{"member": "Mo(110), with half a layer of O in threefold hollows (2×1)", "note": "0.9 per nm²; In bonded to the surface's O at 2.40 Å; the search also met a lower product of a reaction, at -2.27 eV in r²SCAN+rVV10; its class is unchecked against measurements", "r²SCAN+rVV10": -1.02, "rev-vdW-DF2": -0.79, "vdW-DF2": -0.73}, {"member": "Ru(0001), with a quarter layer of O in hcp hollows (2×2)", "note": "1.0 per nm²; In bonded to the surface's Ru at 3.02 Å; the search also met a lower product of a reaction, at -2.93 eV in r²SCAN+rVV10; its class is unchecked against measurements", "r²SCAN+rVV10": -1.43, "rev-vdW-DF2": -1.11, "vdW-DF2": -0.73}, {"member": "W(110), with half a layer of O in threefold hollows (2×1)", "note": "0.9 per nm²; In bonded to the surface's O at 2.45 Å; the search also met a lower product of a reaction, at -2.44 eV in r²SCAN+rVV10; its class is unchecked against measurements", "r²SCAN+rVV10": -0.92, "rev-vdW-DF2": -0.71, "vdW-DF2": -0.69}, {"member": "Ir(111), with a quarter layer of O in fcc hollows (2×2)", "note": "1.0 per nm²; In bonded to the surface's Ir at 3.16 Å; the search also met a lower product of a reaction, at -3.85 eV in r²SCAN+rVV10; its class is unchecked against measurements", "r²SCAN+rVV10": -1.23, "rev-vdW-DF2": -0.95, "vdW-DF2": -0.71}, {"member": "Pt(111), with a quarter layer of O in fcc hollows (2×2)", "note": "0.9 per nm²; In bonded to the surface's Pt at 3.17 Å; the search also met a lower product of a reaction, at -4.26 eV in r²SCAN+rVV10; its class is unchecked against measurements", "r²SCAN+rVV10": -1.14, "rev-vdW-DF2": -0.85, "vdW-DF2": -0.69}], "agreement": {"margin": 0.05, "all methods": {"on_each_member's_sign": {"agree": 5, "disagree": 0}, "on_each_pair's_order": {"agree": 0, "disagree": 0, "too_close_to_tell": 10}}, "rev-vdW-DF2 against r²SCAN+rVV10": {"on_each_member's_sign": {"agree": 5, "disagree": 0}, "on_each_pair's_order": {"agree": 10, "disagree": 0}, "mean_difference": 0.266, "mean_absolute_difference_as_percent_of_the_mean_size": 23.2, "mean_absolute_difference_in_changes_between_members_as_percent_of_their_mean_size": 22.8}, "vdW-DF2 against r²SCAN+rVV10": {"on_each_member's_sign": {"agree": 5, "disagree": 0}, "on_each_pair's_order": {"agree": 0, "disagree": 0, "too_close_to_tell": 10}, "mean_difference": 0.438, "mean_absolute_difference_as_percent_of_the_mean_size": 38.2, "mean_absolute_difference_in_changes_between_members_as_percent_of_their_mean_size": 95.1}}}]}